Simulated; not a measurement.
{"formula": "Ba2InAlO5", "space_group": "Imma", "property": "orbital make-up of the electronic states", "method": {"name": "r²SCAN, with Löwdin's projections of the states", "program": "our DFT code", "known_error": "In our tests on 61 crystals, our DFT code and VASP agreed within 0.05 eV on a centre and 1 point on a share nine times in ten, but another choice of orbitals often changes a share by 10 to 60% of itself, and typically moves a centre by 0.1 eV, or by 0.3 for an early metal's d and 0.7 for a metal's p."}, "notes": ["Our DFT code projects the states on free atoms' orbitals, made orthogonal by Löwdin's method, and our own script averages over energy, so counts and shares are approximate.", "A shell's centre is the mean energy of the middle 80% of its filled states, over all its element's atoms, and its marks are the means around their 10% and 90% points. Its count includes its share of the bonds, so a formally empty shell has one too.", "What a shell has below the lowest energy that is counted, as in the 2s bands of N, O and F, is left out, so its count can be short.", "Energies are from the valence-band top, and states are counted down to −12 eV, or −17 for Ba 5p and In 5s. A shell may have gaps between its marks, so its centre is a mean and needn't be a level. Weight in a distant band can pull a mark far out, and the centre too.", "The shares of the highest filled and the lowest empty state are means over any states that are degenerate with them. Those within 0.3 eV can differ, since a flatter band nearby can outweigh that state.", "The empty d shell of Ba is projected on for the shares, and not for the counts.", "The d shell of Ba is wide enough to take in part of the neighbours' states, so its weight in the filled states can be too high.", "These states are calculated without spin–orbit coupling, which would split Ba 5p and In 5p.", "The remaining notes are on the crystal's structure and ground state.", "The gap of an oxide of Zn, Cd, In or tetravalent Sn in r²SCAN is often half the real one."], "caution": "Some of these results are doubtful; see the notes after them.", "structure": {"cell": {"a": 5.86, "b": 15.33, "c": 6.135}, "sites": [["Ba", "8h", 0, 0.1199, 0.5138], ["In", "4a", 0, 0, 0], ["Al", "4e", 0, 0.25, 0.0803], ["O", "4c", 0.25, 0.25, 0.25], ["O", "8g", 0.25, 0.0098, 0.25], ["O", "8h", 0, 0.1504, 0.9407]], "relaxed_in": "r²SCAN", "starting_structure": "a guess, made by putting other elements into another crystal's structure, and relaxing or resizing it with learned potentials"}, "values": {"filled_shells": {"Ba 5p": {"electrons_per_atom": 5.9, "centre_eV": -11.08, "lower_mark_eV": -11.5, "upper_mark_eV": -10.1}, "In 5s": {"electrons_per_atom": 0.6, "centre_eV": -5.35, "lower_mark_eV": -6.6, "upper_mark_eV": -3.5}, "In 5p": {"electrons_per_atom": 0.8, "centre_eV": -3.34, "lower_mark_eV": -6.9, "upper_mark_eV": -1.7}, "Al 3p": {"electrons_per_atom": 0.8, "centre_eV": -3.66, "lower_mark_eV": -7.9, "upper_mark_eV": -1.8}, "O 2p": {"electrons_per_atom": 5.2, "centre_eV": -2.18, "lower_mark_eV": -4.7, "upper_mark_eV": -1.0}}, "shares_within_0.3_eV_of_the_valence_band_top_percent": {"O 2p": 92, "In 5p": 1, "the rest": 7}, "shares_within_0.3_eV_of_the_conduction_band_bottom_percent": {"In 5s": 31, "Ba 5d": 7, "O 2p": 4, "Al 3p": 4, "the rest": 53}, "shares_of_the_highest_filled_state_percent": {"O 2p": 93, "the rest": 7}, "shares_of_the_lowest_empty_state_percent": {"In 5s": 32, "Ba 5d": 6, "Al 3p": 4, "O 2p": 1, "the rest": 57}}, "ground_state": {"method": "r²SCAN", "program": "our DFT code", "energy_above_hull_meV_per_atom": 0, "magnetic_order": "none"}, "notes_on_the_results": {"notes": ["The highest energy at which Ba 5p holds most of the states is −10.75 eV, and the next band begins 4.00 eV above that.", "The rest of the states lies in shells that aren't named, such as most elements' outer s, or in no orbital, as between the atoms. At the conduction-band bottom it is so large that the named shells are a poor description. Most metals' empty p shells aren't projected on, so their neighbours' counts and shares take in part of that weight.", "The remaining notes are on the crystal's structure and ground state.", "Learned potentials relaxed some other structures of this formula and put them higher, and DFT didn't calculate them, so one may still be lower."]}, "run_times": {"this_property": ["Our DFT code, r²SCAN single point with density of states, 2 runs (18 atoms, 5×5×5 k-mesh, 10×10×10 k-mesh for the density of states): 33 to 41 s each on 16 vCPUs (AMD EPYC).", "Of these, the runs added for the analysis of the shells (methods run: r²SCAN) used 8.8 vCPU-minutes.", "Of these, the runs added for the analysis of the band edges (methods run: r²SCAN) used 11 vCPU-minutes.", "A calculation may also rest on runs that weren't added for it."]}}